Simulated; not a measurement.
{"property": "nucleation of a metal on a surface: a small cluster, flat against heaped", "metal": "Sb", "atoms": 6, "substrate": "TiN(111), with a full layer of NH in the places of the next N", "series": ["Sb clusters on TiN(111), with a full layer of NH in the places of the next N, by the number of atoms", "Clusters of 6 atoms on TiN(111), with a full layer of NH in the places of the next N, by the metal", "Clusters of 6 Sb atoms, by the substrate"], "slab": "The slab was cut from the bulk crystal, with 7 atomic layers, of which 4 are Ti. The lowest 3 are held at the bulk's places. A held layer of O covers its back. Its cell has 120 atoms. The full, ordered layer is an idealised ending.", "method": "Plane-wave PAW DFT, with a dipole correction, a 3×3 k-mesh and 0.15 eV of Gaussian smearing, from which the energies are extrapolated to none. r²SCAN+rVV10 (cutoff 570 eV) chose the structures. RPBE (510 eV) and PBEsol (510 eV) relaxed those again wherever they give a value, with no wider search. All are on r²SCAN+rVV10's lattice. In the DFT code each final energy had a search for lower electronic states with collinear spins, which doesn't try every magnetic order. There is no spin–orbit, zero-point or thermal term, and no vibrations were calculated. The free atom is in each method's lowest state, which needn't be the real atom's.", "search": "The learned potentials PET-MAD-S v1.6.0 and PET-OMat-S v1.0.0 (with D3) and a third one relaxed 594 random, grown and altered starts, some of them as deep as the lone adatom, and any that split or came within 4.3 Å of its periodic image was dropped. r²SCAN+rVV10 at 450 eV on a 2×2 k-mesh shifted off Γ began to relax 24 of their low structures, and went on with 9, of which 4 had the full settings. A potential also chose some of the relaxations' steps, but every structure here ends on DFT's own forces (at most 0.06 eV/Å, or 0.08 in the other relaxed methods). RPBE's values for the lone adatom are from another structure, which another search had chosen, and which is 0.05 eV lower in that method. The lone adatom was relaxed from a structure that another search had found.", "definitions": "A cluster is heaped if an atom sits on top of others, or stands over 1.2 Å above one and clearly further from the slab, so an upright one counts. Any other is called flat, and can be tilted, puckered or even three-dimensional. Either may be a saddle. One under which a bond of the slab has parted counts apart, as reacted. Reactions, alloying and defects weren't searched for. But for their difference, the energies are of the lower of flat and heaped, and a positive binding is a gain.", "known_errors": "This method missed our own marks against measurements. In r²SCAN+rVV10, dimers' binding on metals had a median error of 47% (0.09 eV; always guessing the measured median gives 34%), too strong in 6 of 14, with the right sign in 10 of 11 changes over 0.1 eV. Lone atoms' binding, nearly all on metals, had a median error of 26% (0.53 eV; always guessing the measured median gives 15%), too strong in 21 of 26, with the right sign in 48 of 62 changes over 0.1 eV. Whether the flat cluster of six is the lower gave the observed wetting in 50 of 59 pairs, and wrongly said 'wets' in 9 and 'does not wet' in 0, while guessing that metals alone are wetted gets 50. No nitride, silica or passivated face was among these. A search of twice the effort from another seed, on 25 random pairs of this sort, ended over 0.1 eV lower for 8 of 129 structures and as much higher for 1 (by at most 1.2 eV, or 11% of that one's binding against free atoms). It found 6 forms that the first hadn't, and missed 3. With a denser mesh (and a metal one layer thicker) or a wider sheet, the binding per atom of 12 clusters of four against free atoms moved by at most 0.09 eV (2%). Heaped less flat moved by at most 0.11 eV (10% of its mean size), but for one case whose new search missed the lowest heap, by 2.0 eV.", "doubts": ["Some of these results are doubtful; see the notes after them."], "note": "Its flat form's atoms differ in height by 1.2 Å, so that form isn't a level layer.", "energies_eV": {"heaped less flat, for the whole cluster (positive if flat is lower)": {"r²SCAN+rVV10": -1.56, "RPBE": -1.63, "PBEsol": -1.64}, "binding per atom, against lone adatoms": {"r²SCAN+rVV10": 1.85, "RPBE": 1.93, "PBEsol": 1.5}, "binding of the last atom, against a lone adatom": {"r²SCAN+rVV10": 1.95, "RPBE": 2.29, "PBEsol": 1.87}, "binding per atom, against free atoms": {"r²SCAN+rVV10": 2.4, "RPBE": 2.07, "PBEsol": 2.67}, "binding against two clusters, of 4 and 2 atoms": {"r²SCAN+rVV10": 1.26, "RPBE": 0.92, "PBEsol": 1.34}, "binding against two clusters, of 3 and 3 atoms": {"r²SCAN+rVV10": 1.87, "PBEsol": 2.07}}, "agreement_on_the_sign": {"heaped less flat, for the whole cluster (positive if flat is lower)": "all 3 methods agree", "binding per atom, against lone adatoms": "all 3 methods agree"}, "changes_of_form": ["Of the flat structures that r²SCAN+rVV10 followed, 4 became heaped and 3 came too near its periodic image. So the one that is given may be barely stable, or a saddle."], "structures_in_r²SCAN+rVV10": {"surface_cell_ang": [[10.35, 0.0], [-5.17, 8.96]], "flat": {"shape": "three-dimensional", "raised_atoms": 0, "distances_between_neighbours_ang": [2.67, 2.69, 2.69, 2.95, 2.95, 2.96, 2.98], "each_atom's_nearest_in_the_slab_ang": ["H 2.70, H 2.86, H 3.04", "H 3.64", "H 3.21", "H 2.62", "H 3.19, H 3.53", "H 2.70"], "heights_over_the_clean_slab's_highest_atom_but_H_ang": [3.26, 4.42, 3.92, 3.49, 4.02, 3.53], "largest_move_of_a_slab_atom_but_H_ang": 0.02, "bader_charge_e": -0.37, "atoms'_Hirshfeld_moments_muB": [0.0, 0.0, 0.1, 0.1, 0.1, 0.1], "moment_of_the_cell_muB": 0.5, "work_function_eV": 4.39, "binding_within_the_cluster_lifted_off_and_frozen_eV": 11.17, "binding_of_that_frozen_cluster_to_the_slab_eV": 1.68, "distance_to_its_periodic_image_ang": 4.5, "atoms_from_its_middle_ang": ["Sb -1.15 0.38 -0.51", "Sb 1.15 -0.39 0.65", "Sb -2.15 -2.32 0.15", "Sb 0.39 -3.08 -0.28", "Sb -0.36 3.13 0.24", "Sb 2.13 2.28 -0.25"], "nearest_slab_atoms_ang": ["H 0.53 -2.25 -2.76", "H 3.10 2.27 -2.76", "H -2.03 -0.81 -2.77", "H 0.57 0.75 -2.76", "H -1.99 2.26 -2.76", "H 0.56 3.71 -2.76", "H -2.01 -3.68 -2.76", "H 0.55 -5.17 -2.76"]}, "heaped": {"shape": "three-dimensional", "raised_atoms": 2, "distances_between_neighbours_ang": [2.84, 2.84, 2.84, 2.84, 2.84, 2.85, 2.95, 2.98, 2.98], "each_atom's_nearest_in_the_slab_ang": ["H 2.87, H 3.09, H 3.14", "H 2.94, H 3.04, H 3.11", "H 5.08", "H 5.06", "H 2.93, H 3.05, H 3.10", "H 2.88, H 3.08, H 3.14"], "heights_over_the_clean_slab's_highest_atom_but_H_ang": [3.5, 3.5, 5.96, 5.96, 3.5, 3.5], "largest_move_of_a_slab_atom_but_H_ang": 0.01, "bader_charge_e": -0.26, "atoms'_Hirshfeld_moments_muB": [0.1, 0.1, 0.1, 0.1, 0.1, 0.1], "moment_of_the_cell_muB": 0.4, "work_function_eV": 3.92, "binding_within_the_cluster_lifted_off_and_frozen_eV": 13.24, "binding_of_that_frozen_cluster_to_the_slab_eV": 1.17, "distance_to_its_periodic_image_ang": 6.5, "atoms_from_its_middle_ang": ["Sb -0.50 2.00 -0.82", "Sb -1.97 -0.59 -0.82", "Sb 0.73 1.28 1.64", "Sb -0.73 -1.28 1.64", "Sb 0.50 -2.00 -0.82", "Sb 1.97 0.59 -0.82"], "nearest_slab_atoms_ang": ["H -1.23 0.78 -3.32", "H 1.28 -0.67 -3.32", "H -1.25 -2.17 -3.31", "H 1.31 2.27 -3.31", "H 1.30 -3.67 -3.31", "H -3.83 -0.71 -3.31", "H -1.23 3.76 -3.31", "H 3.88 0.81 -3.31"]}}, "lone_adatom": {"binding_against_the_free_atom_eV": {"r²SCAN+rVV10": 0.55, "RPBE": 0.14, "PBEsol": 1.16}, "in_r²SCAN+rVV10": {"each_atom's_nearest_in_the_slab_ang": ["N 2.13, N 2.13"], "heights_over_the_clean_slab's_highest_atom_but_H_ang": [1.81], "largest_move_of_a_slab_atom_but_H_ang": 0.25, "bader_charge_e": 0.67, "atoms'_Hirshfeld_moments_muB": [0.0], "moment_of_the_cell_muB": 0.0, "work_function_eV": 3.12}}, "free_atom's_unpaired_electrons": {"r²SCAN+rVV10": 3.0, "RPBE": 3.0, "PBEsol": 3.0}, "clean_slab_in_r²SCAN+rVV10": {"work_function_eV": 2.51}, "other_runs": "Those of the lone adatom, the clean slab and the other references are in this pair's record of two atoms, and each smaller cluster's in its own.", "notes_on_the_results": {"doubts": ["The lone adatom is only metastable. A separate search found one that stretches or opens a bond of the surface, and is more strongly bound by 0.83 eV in r²SCAN+rVV10 (60% of its binding) and 0.62 eV in RPBE (81% of its binding).", "No energy in RPBE is given that would use r²SCAN+rVV10's heaped cluster of 3. "]}, "run_times": ["relaxations with a learned potential, and not DFT, 5 runs (126 atoms): 1 to 26 s each on one shared H100.", "search for a cluster's structures on the learned potential PET-MAD-S v1.6.0 (126 atoms): 928 s on 8 vCPUs (AMD EPYC).", "search for a cluster's structures on the learned potential PET-OMat-S v1.0.0 (126 atoms): 769 s on 8 vCPUs (AMD EPYC).", "r²SCAN+rVV10 points of a first look at a cluster, in the DFT code, 11 runs (126 atoms): 77 to 175 s each on 8 vCPUs (AMD EPYC, AMD EPYC 9755, Intel Xeon).", "r²SCAN+rVV10 points of a first look at a cluster (first steps chosen on PET-OMat-S v1.0.0, corrected to them), in the DFT code, 2 runs (126 atoms): 162 to 238 s each on 8 vCPUs (AMD EPYC 9755, Intel Xeon).", "r²SCAN+rVV10 points of a first look at a cluster (first steps chosen on PET-MAD-S v1.6.0, corrected to them), in the DFT code, 6 runs (126 atoms): 114 to 172 s each on 8 vCPUs (AMD EPYC, AMD EPYC 9755, Intel Xeon).", "r²SCAN+rVV10 points that relax a cluster (first steps chosen on PET-MAD-S v1.6.0, corrected to them), in the DFT code, 3 runs (126 atoms): 489 to 903 s each on 8 vCPUs (AMD EPYC 9755, Intel Xeon).", "r²SCAN+rVV10 points that relax a cluster, with the search for lower states, in the DFT code, 3 runs (126 atoms): 1,170 to 1,877 s each on 32 vCPUs (AMD EPYC, AMD EPYC 9755, Intel Xeon).", "r²SCAN+rVV10 points that relax a cluster, with the search for lower states (first steps chosen on PET-MAD-S v1.6.0, corrected to them), in the DFT code (126 atoms): 1,927 s on 32 vCPUs (Intel Xeon).", "search for a cluster's structures at the lone adatom's depth, on the learned potential PET-MAD-S v1.6.0 (126 atoms): 513 s on 16 vCPUs (AMD EPYC).", "search for a cluster's structures at the lone adatom's depth, on the learned potential PET-OMat-S v1.0.0 (126 atoms): 503 s on 16 vCPUs (AMD EPYC).", "r²SCAN+rVV10 points of a first look at a cluster (first steps chosen on PET-MAD-S v1.6.0, corrected to them), in the DFT code, 3 runs (126 atoms): 29 to 37 s each on one H100.", "r²SCAN+rVV10 points of a first look at a cluster (first steps chosen on PET-OMat-S v1.0.0, corrected to them), in the DFT code, 2 runs (126 atoms): 19 to 23 s each on one H100.", "RPBE points that relax a cluster, with the search for lower states, in the DFT code (126 atoms): 1,426 s on 32 vCPUs (Intel Xeon).", "PBEsol points that relax a cluster, with the search for lower states, in the DFT code (126 atoms): 768 s on 32 vCPUs (Intel Xeon).", "r²SCAN+rVV10 single points of a cluster lifted off its slab, with the search for lower states, in the DFT code, 2 runs (6 atoms): 87 to 529 s each on 8 vCPUs (AMD EPYC, Intel Xeon).", "RPBE points that relax a cluster, with the search for lower states (first steps chosen on PET-MAD-S v1.6.0, corrected to them), in the DFT code (126 atoms): 650 s on 32 vCPUs (Intel Xeon).", "PBEsol points that relax a cluster, with the search for lower states (first steps chosen on PET-MAD-S v1.6.0, corrected to them), in the DFT code (126 atoms): 459 s on 32 vCPUs (Intel Xeon)."]}